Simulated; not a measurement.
{"reaction": "AlF3 + (CH3)3CNH2 → Al((CH3)3CNH)F2 + HF", "what": "Protolysis in the gas: the (CH3)3CNH of (CH3)3CNH2 takes the place of F on Al, and that leaves with its H.", "about": "One reaction of two uncharged molecules in the gas. The first is a precursor for atomic layer or chemical vapour deposition, a fragment of one or the product of its earlier exchanges, and the other a co-reactant, etchant, by-product or radical that it may meet. Such reactions run where doses overlap, and are only analogues of those on a surface. The reaction was listed by rule, so the same pair may react faster in another way, and its molecules may never have been made. Each is taken as a monomer, though some, such as BH3 and many of Al's, dimerise. Formulas show which atoms are joined, and no multiple bonds.", "method": {"program": "PySCF 2.15.1, in Gaussian basis sets with density fitting. Elements beyond Kr have scalar-relativistic core potentials, and lighter ones no relativity.", "search": "The learned potential OrbMol-v2 searched each molecule's shapes, conformers and spins. It sought the path from random guesses with the bonds half made, and by drawing the free molecules together, and followed each saddle down on both sides. Isomers of one complex are taken to interconvert freely.", "structures": "The lowest few forms of each molecule and the lowest path's saddles were relaxed in ωB97X-D3(BJ), in def2-TZVP with def2-SVP on C and H. So were that path's intermediates, and the reactants' complex and the deepest one where the potential binds them by over 34 kJ/mol, in one whole spin. That functional also gave the harmonic vibrations (by finite differences), the dipoles, the Mayer bond orders and the Hirshfeld charges, whose free atoms are spherical, spin-restricted Hartree–Fock ones.", "energies": "Single points on those structures in def2-TZVPD, with no counterpoise correction. ωB97M-V is the main method, and each molecule has the spin that is lowest in it. Open shells are unrestricted, and so is a singlet saddle, pair's complex or molecule with a partly filled d shell, where ωB97X-D3(BJ) finds that lower. Those states were tested for stability only in that functional, from which the others start. The d⁰ molecules of Cr, Ru and Os were tested too, unless a doubt says otherwise, but are taken as open shells only where all four functionals prefer that by 8 kJ/mol or more, since exact exchange favours it. Other singlet molecules are restricted and untested. r²SCAN has no exact exchange, and usually puts barriers too low. Spin–orbit coupling is left out, but for the levels of free O, OH and halogen atoms, which are from separate first-order PBE0 runs in our DFT code.", "CCSD(T)": "On restricted Hartree–Fock orbitals with a frozen core, in def2-TZVPP, plus MP2's change on going to def2-QZVPP. It isn't extrapolated to a complete basis. Transition metals' outer s and p shells, and the d shells of Ga to Br and In to I, are correlated in these valence bases with no counterpoise correction, which overbinds their saddles and complexes (by up to 26 kJ/mol, or 39%, in a few tests in MP2).", "thermal_terms": "Ideal gases at 1 bar, of rigid rotors with unscaled harmonic vibrations, each in one conformer. The entropy of modes under about 100 cm⁻¹ is damped by Grimme's formula. All the methods share these terms.", "rates": "Transition-state theory from the free reactants over each saddle, with Eckart's tunnelling. That is in series with their meeting, as hard spheres 5 Å across, and with the products' parting, by detailed balance with such a meeting (or for a single product, with its falling apart at kT/h). They're forward rates, in the limit of high pressure, with any complex in a steady state. An error of 10 kJ/mol changes one eightfold at 300 °C. The shared entropies' error can be tenfold too, and isn't in the spread."}, "known_errors": ["Against measurements on small molecules, ωB97M-V missed three of our five marks. Its reaction enthalpies are off by 7 kJ/mol on average (8%) in 27 cases with no transition metal, which passed, and by 20 (24%) in 14 with one, which missed. Its 16 rates of abstraction are off threefold on average, which passed. Its 12 other rates are off twentyfold, and their changes between like cases by 106%, which missed. The worst are its only two of transition metals: Ti(NMe2)4 with NH3 is ten million times too slow, for no known reason, and Fe(CO)4 with H2, which changes spin, 20,000 times too fast. Its 20 activation energies are off by 7 kJ/mol (42%), which missed. In that order CCSD(T), which lacks that Ti case, is off by 6%, 16%, elevenfold, eightfold and 21%. Four more cases have no calculated rate. Nearly all the rates are of silanes and germanes, and none is of Mo, W, Ru, Rh or Ir, nor of an exchange between centres, a silylation, an addition to an oxo or a transfer of O.", "In 47 random cases with a rate, most of them small, a separate search from other random starts gave one over ten times higher in 1 (2%), by 300,000 times, and over ten times lower in 2.", "DFT refines only the potential's lowest saddle for a stage, unless that fails. "], "molecules": {"AlF3": {"spin": "singlet", "reacting_bonds": ["Al–F 1.64 Å, order 1.15"], "charges_e": ["Al +0.86"], "dipole_D": 0.0, "symmetry_number": 6}, "(CH3)3CNH2": {"spin": "singlet", "reacting_bonds": ["H–N 1.02 Å, order 0.99"], "dipole_D": 1.29, "symmetry_number": 1}, "Al((CH3)3CNH)F2": {"spin": "singlet", "reacting_bonds": ["Al–N 1.75 Å, order 1.27"], "charges_e": ["Al +0.72"], "dipole_D": 2.92, "symmetry_number": 1}, "HF": {"spin": "singlet", "reacting_bonds": ["H–F 0.93 Å, order 0.97"], "dipole_D": 1.9, "symmetry_number": 1}}, "reaction_enthalpy_at_298_K_kJ_mol": {"ωB97M-V": 75.7, "PW6B95-D3(BJ)": 75.1, "PBE0-D3(BJ)": 72.4, "r²SCAN-D4": 78.6, "CCSD(T)": 79.6, "range": "7.2 kJ/mol, 9% of their mean size", "signs": "agree"}, "of_which_zero_point_kJ_mol": -7.6, "reaction_entropy_at_298_K_J_mol_K": -18.4, "ωB97M-V_reaction_free_energy_at_1_bar_kJ_mol": {"100 °C": 83.1, "200 °C": 85.6, "300 °C": 88.0, "400 °C": 90.4}, "paths": [{"whole_spin": "singlet", "tries": 72, "path": "The lowest found. A lower one may exist.", "stages": [{"no_barrier": "On the potential the free products can fall together into the reactants' complex with no barrier. ωB97X-D3(BJ) single points at 23 places on that approach, from +2 to -288 kJ/mol over those molecules in their lowest spins, show none over 4 kJ/mol, though one between two of them wouldn't show, and that functional and basis tend to bind more than ωB97M-V does."}], "lowest_complexes_found": [{"what": "the reactants' complex", "enthalpy_over_the_free_reactants_at_298_K_kJ_mol": {"ωB97M-V": -185.8, "PW6B95-D3(BJ)": -187.0, "PBE0-D3(BJ)": -188.4, "r²SCAN-D4": -190.2, "range": "4.4 kJ/mol, 2% of their mean size", "signs": "agree"}, "entropy_at_298_K_J_mol_K": -159.8, "parting": ["Al–F 1.67 Å, order 1.05", "H–N 1.02 Å, order 0.94"], "forming": ["Al–N 1.99 Å, order 0.62", "H–F 2.68 Å, order 0.00"], "charge_on_the_first_reactants_atoms_e": -0.39}]}], "rates": {"no_saddle": "The methods enter only by the reaction's free energy, so their agreement says nothing of the rate's error.", "°C": [100, 200, 300, 400], "log10_rate_constant_cm3_per_molecule_and_s": {"ωB97M-V": [-20.9, -18.7, -17.2, -16.2], "PW6B95-D3(BJ)": [-20.8, -18.6, -17.2, -16.1], "PBE0-D3(BJ)": [-20.5, -18.3, -16.9, -15.9], "r²SCAN-D4": [-21.3, -19.0, -17.5, -16.4], "CCSD(T)": [-21.5, -19.1, -17.6, -16.5], "range": [1.0, 0.8, 0.7, 0.6]}, "ωB97M-V_log10_chance_per_collision": [-11.5, -9.3, -7.8, -6.8], "ωB97M-V_limited_at_300_°C_by": "the products' parting, so this is only a ceiling, and the need to line up can make the real rate far lower"}, "doubts": ["Some of these results are doubtful; see the notes after them."], "notes_on_the_results": {"doubts": ["At 100 °C and 1 bar a complex's free energy in ωB97M-V is 125 kJ/mol under both the free reactants' and the products'. So once collisions have cooled it the pair can be held there, and the products may come far more slowly than this rate, which counts only free reactants."]}, "run_times": ["search over shapes, conformers and spins, with the learned potential OrbMol-v2, 4 runs (2 to 18 atoms): 12 to 45 s each on 4 vCPUs (AMD EPYC).", "ωB97X-D3(BJ) relaxations and vibrations, and single points in four functionals, in PySCF, 3 runs (2 to 16 atoms): 10 to 340 s each on 4 vCPUs (AMD EPYC).", "ωB97X-D3(BJ) relaxations and vibrations, and single points in four functionals, in PySCF (18 atoms): 1,148 s on 8 vCPUs (AMD EPYC).", "search for a reaction's path, with the learned potential OrbMol-v2 (20 atoms): 426 s on 16 vCPUs (Intel Xeon).", "ωB97X-D3(BJ) single points along a path, in PySCF (20 atoms): 357 s on 8 vCPUs (AMD EPYC).", "ωB97X-D3(BJ) relaxation of a complex, its vibrations, and single points in four functionals, in PySCF (20 atoms): 1,535 s on 8 vCPUs (AMD EPYC).", "CCSD(T) in a triple-zeta basis, and MP2 in that and a quadruple-zeta one, in PySCF, 2 runs (2 to 4 atoms): 4 to 43 s each on 4 vCPUs (AMD EPYC).", "CCSD(T) in a triple-zeta basis, and MP2 in that and a quadruple-zeta one, in PySCF (16 atoms): 439 s on 16 vCPUs (AMD EPYC).", "CCSD(T) in a triple-zeta basis, and MP2 in that and a quadruple-zeta one, in PySCF (18 atoms): 2,650 s on 32 vCPUs (AMD EPYC)."]}